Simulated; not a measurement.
{"material": "Pbcn W₂C(101) on P4₂/nmc HfO₂(101)", "family": "metals on semiconductors and insulators", "design": {"substrate": "HfO2 P4_2/nmc", "film": "W2C", "fit": 1}, "method": "One abrupt interface between two stoichiometric slabs in vacuum, at 0 K, with the film strained to the substrate. Indices are on the axes of each space group's standard setting. Each crystal was relaxed beforehand in r²SCAN+rVV10 in VASP. The learned potential PET-MAD ranked its faces and endings, and with D3 chose the arrangement, and but for magnetic metals and some other magnets set the film's thinning and inner displacements and each slab's far face, which DFT holds as they are. r²SCAN+rVV10 in our DFT code (PAW, 480 eV, dipole correction) relaxed up to 6 Å on each side of the interface, and the same atoms of each slab alone, for up to three pairs of endings. The values are those of the pair with the highest work of separation less the cost of its two cuts, which is the potential's less what the bare slabs gain in DFT. Band edges are those of the unstrained bulk crystals in HSE06, plus any spin–orbit shift from r²SCAN in VASP, lined up by the atoms' potentials in each slab's middle, and followed to the interface along any field there.", "check_against_measurements": {"summary": "The barriers were compared with published measurements on 249 pairs, whatever face was measured and with a pair's two barriers related by its measured gap, and were 0.45 eV off for electrons and 0.53 for holes (root mean square), with the largest misses on wide gaps. Their differences between two substrates under one metal beat predicting none, though for electrons only narrowly without the gaps of over 5 eV, but those between two metals on one substrate didn't: they were 0.44 eV off against 0.38, though 70% of those measured at 0.2 eV or more had the right sign. The works were compared with those of 62 pairs, mostly from liquid drops on ceramics or glass and then raised by 28% (the median by which the solid metals' calculated surface energies exceed their liquids' measured surface tensions), and were 0.76 J/m² too high on average, most of all on nitrides, SiC and diamond, and their differences were worse than predicting none (1.04 against 0.54 J/m²). The dipole is unchecked. Where two metals' barriers were calculated to differ by 0.65 eV or more, the measured difference was typically a third of that, so a ranking of metals is the calculation's, and may not hold in real contacts. The 25 electron barriers that were calculated at 0.6 eV or less, with 1.5 eV or more for holes, were 0.5 eV too low on average. About a fifth of the library was added after this comparison: most of its magnets, ordered alloys and semimetals, every crystal of over 24 atoms, and those with Pr, Nd or a noble gas. Eleven electron barriers with those metals, seven of them Cr's, were then 0.77 eV off, or 0.43 without Cr on BN, which was 2.2 eV too low. Three more were stopped unfinished.", "properties": {"electron barrier": {"bar": "missed, with an error in a change of substrate of 0.63 eV, against a bar of 0.40 and 1.31 for predicting no change", "least_change_taken_as_resolved": "0.65 eV"}, "hole barrier": {"bar": "missed, with an error in a change of substrate of 0.80 eV, against a bar of 0.40 and 1.71 for predicting no change", "least_change_taken_as_resolved": "0.8 eV"}}, "failed": {"a barrier's change between two metals on one substrate": "an error of 0.44 eV, against a bar of 0.40 and 0.38 for predicting no change", "work of separation": "an error in a change of 1.04 J/m², against a bar of 0.45 and 0.54 for predicting no change"}}, "known_limit": "Against measurements of liquid metals on crystals with a gap, this method's works of separation did worse than predicting no change. They are those of ideal, clean faces, and can be many times the measured ones, above all on diamond, SiC and nitrides.", "warnings": ["Nothing tests how far the two crystals would react in time, or whether this interface could be grown. Other faces, endings or oxygen contents can give very different values."], "substrate": {"formula": "HfO2", "space_group": "P4_2/nmc", "lattice_lengths_A": [3.564, 3.564, 5.152], "face": "(101)", "cells_in_the_ending": 1, "outer_planes_before_relaxing": "O₂, Hf₂ at 0.9 Å, O₂ at 1.6 Å, O₂ at 3.1 Å", "on_the_relaxed_bare_face": "each element's outermost atom lies at a depth of 0.0 Å for O and 0.8 Å for Hf", "hse06_gap_eV": 6.3, "r2scan_rvv10_gap_without_spin_orbit_coupling_eV": 5.16, "spin_orbit_coupling_included": true, "bare_ionisation_energy_eV": 8.32, "bare_electron_affinity_eV": 2.02}, "film": {"formula": "W2C", "space_group": "Pbcn", "lattice_lengths_A": [4.705, 6.063, 5.194], "face": "(101)", "cells_in_the_ending": 1, "outer_planes_before_relaxing": "W₂, WC₂ at 0.4 Å, W at 0.6 Å, W₂ at 1.8 Å", "on_the_relaxed_bare_face": "each element's outermost atom lies at a depth of 0.0 Å for C and 0.2 Å for W", "note": "The lattice lengths are the unstrained crystal's, and the bare levels the strained film's.", "bare_work_function_eV": 4.46}, "fit": "1 cell of W₂C(101) on 2 of HfO₂(101), with [010] along [10-1], in 44.7 Å² and 126 atoms; the film is strained by +3.3% and +1.7% in the plane and −1.8% along its normal", "values": {"electron_barrier_eV": 1.97, "hole_barrier_eV": 4.34, "work_of_separation_J_per_m2": 1.98, "shortest_distance_across_A": 2.16, "interface_dipole_eV": 0.48}, "standard_errors": {"work_of_separation_J_per_m2": 0.01, "electron_barrier_eV": 0.03, "hole_barrier_eV": 0.03, "interface_dipole_eV": 0.06, "shortest_distance_across_A": 0.05}, "definitions": {"electron_barrier_eV": "The substrate's conduction edge less the Fermi level.", "hole_barrier_eV": "The Fermi level less the substrate's valence edge.", "work_of_separation_J_per_m2": "The energy to part the interface into two relaxed slabs, with the film still strained.", "shortest_distance_across_A": "The shortest distance between an atom of the substrate and one of the film.", "interface_dipole_eV": "How far joining raises the film's levels against the substrate's, from where a common vacuum level puts them.", "standard_errors": "Rough allowances for tied endings, a field in a slab, charge in r²SCAN's bands or a semimetal's gap on the k-mesh. They aren't statistical, and leave out the method's own error."}, "search": ["the learned potential PET-MAD, with D3's dispersion, relaxed 48 placings of 3 pairs of endings, and has a work of separation of 2.13 J/m² for this one", "HfO₂ ends, before relaxing and in one cell of its face, in O₂, Hf₂ at 0.9 Å, O₂ at 1.6 Å, O₂ at 3.1 Å", "W₂C ends, before relaxing and in one cell of its face, in W₂, WC₂ at 0.4 Å, W at 0.6 Å, W₂ at 1.8 Å"], "other_endings": ["in the same DFT with W₂C ending in W, W₂ at 1.2 Å, WC₂ at 1.5 Å, W at 1.7 Å (the cut goes through a plane of W₂, and leaves it partly filled, with W), which ranks 0.04 J/m² behind: electron barrier 1.90 eV, hole barrier 4.41 eV, dipole +0.35 eV and work of separation 2.01 J/m², with a bare work function of 4.26 eV for W₂C and W–O nearest across (its joined cell's furthest atom, of O, moved 1.16 Å)", "in the same DFT with W₂C ending in WC₂, W₂ at 0.5 Å, W₂ at 1.7 Å, WC₂ at 2.1 Å (the cut goes through a plane of W₂C₂, and leaves it partly filled, with WC₂), which ranks 0.15 J/m² behind: electron barrier 2.23 eV, hole barrier 4.08 eV, dipole +0.32 eV and work of separation 1.92 J/m², with a bare work function of 4.57 eV for W₂C and W–O nearest across (its joined cell's furthest atom, of O, moved 0.81 Å)", "another pair of endings ties with the first, in this ranking or in the potential's alone, so its values could have come first"], "bonding": "shortest distance across 2.16 Å (W–O, the film's atom first); contacts within 1.17 times their covalent radii and 0.7 Å of both atoms' shortest: W–O 11.2 per nm² at 2.16–2.30 Å, C–Hf 2.2 per nm² at 2.61 Å", "structure": {"cell_A": [[0.0, 6.265, 0.0], [-7.128, 0.0, 0.0], [0.0, 0.0, 44.8]], "symbols": "O O Hf Hf O O O O Hf Hf O O O O Hf Hf O O O O Hf Hf O O O O Hf Hf O O O O Hf Hf O O O O Hf Hf O O O O Hf Hf O O O O Hf Hf O O O O Hf Hf O O O O Hf Hf O O O O Hf Hf O O O O Hf Hf O O O O Hf Hf O O W W C C W W W W C C W W W W C C W W W W C C W W W W C C W W W W C C W W W W C C W W", "substrate_atoms": 84, "positions_from_the_learned_potential_A": [[-1.8, 5.68, 6.56], [-3.56, 2.24, 6.76], [-3.55, 4.52, 7.49], [-1.79, 1.3, 7.4], [-1.78, 3.64, 8.08], [-3.57, 0.11, 8.32], [-1.79, 1.51, 9.46], [-3.56, 4.26, 9.73], [-3.56, 0.28, 10.37], [-1.78, 3.38, 10.32], [-1.78, 5.68, 10.95], [-3.56, 2.15, 11.22], [-1.78, 3.57, 12.41], [-3.56, 0.02, 12.69], [-3.56, 2.3, 13.28], [-1.78, 5.43, 13.28], [-1.78, 1.45, 13.87], [-3.56, 4.17, 14.16], [-1.78, 5.59, 15.34], [-3.56, 2.05, 15.62], [-3.56, 4.33, 16.21], [-1.78, 1.2, 16.21], [-1.78, 3.47, 16.8], [-3.56, 6.2, 17.09], [-1.78, 1.36, 18.27], [-3.56, 4.08, 18.55], [-3.56, 0.09, 19.14], [-1.78, 3.22, 19.14], [-1.78, 5.5, 19.73], [-3.56, 1.96, 20.02], [-1.66, 3.43, 21.21], [-3.62, 6.1, 21.54], [-3.62, 2.04, 22.05], [-1.8, 5.28, 22.15], [-1.82, 1.2, 22.59], [-3.36, 3.87, 22.95], [-1.74, 5.41, 24.32], [-3.6, 1.75, 24.47], [-3.7, 4.1, 24.93], [-2.0, 0.96, 25.31], [-2.06, 3.24, 25.85], [-3.46, 5.69, 26.25], [-5.36, 5.68, 6.56], [-7.13, 2.24, 6.76], [-7.12, 4.52, 7.49], [-5.35, 1.3, 7.4], [-5.34, 3.64, 8.08], [-0.01, 0.11, 8.32], [-5.35, 1.51, 9.46], [-7.13, 4.26, 9.73], [-7.13, 0.28, 10.37], [-5.35, 3.38, 10.32], [-5.35, 5.68, 10.95], [-7.13, 2.15, 11.22], [-5.35, 3.57, 12.41], [0.0, 0.02, 12.69], [0.0, 2.3, 13.28], [-5.35, 5.43, 13.28], [-5.35, 1.45, 13.87], [0.0, 4.17, 14.16], [-5.35, 5.59, 15.34], [0.0, 2.05, 15.62], [0.0, 4.33, 16.21], [-5.35, 1.2, 16.21], [-5.35, 3.47, 16.8], [0.0, 6.2, 17.09], [-5.35, 1.36, 18.27], [0.0, 4.08, 18.55], [0.0, 0.09, 19.14], [-5.35, 3.22, 19.14], [-5.35, 5.5, 19.73], [0.0, 1.96, 20.02], [-5.34, 3.37, 21.24], [-7.13, 6.09, 21.54], [-0.11, 2.15, 22.03], [-5.39, 5.21, 22.04], [-5.47, 1.38, 22.78], [-7.1, 3.96, 23.14], [-4.96, 5.5, 24.01], [-0.27, 1.82, 24.66], [-0.23, 4.02, 25.21], [-5.53, 1.03, 24.87], [-5.44, 3.2, 25.52], [-6.58, 5.81, 25.92], [-0.17, 6.25, 38.09], [-7.06, 3.05, 37.95], [-1.46, 1.62, 38.24], [-5.01, 3.08, 37.97], [-2.98, 2.92, 37.57], [-2.76, 0.11, 37.46], [-5.08, 1.41, 36.64], [-5.13, 4.61, 36.53], [-6.62, 6.17, 36.23], [-3.04, 4.6, 36.29], [-0.92, 4.54, 36.05], [-0.91, 1.53, 35.95], [-3.21, 6.18, 34.84], [-3.19, 3.04, 34.8], [-4.66, 1.47, 34.58], [-1.08, 3.08, 34.5], [-6.07, 3.06, 34.28], [-6.09, 6.18, 34.24], [-1.2, 1.48, 33.13], [-1.21, 4.61, 33.09], [-2.67, 6.19, 32.83], [-6.22, 4.59, 32.83], [-4.1, 4.62, 32.56], [-4.12, 1.49, 32.53], [-6.36, 6.19, 31.43], [-6.38, 3.06, 31.37], [-0.69, 1.47, 31.09], [-4.24, 3.07, 31.15], [-2.12, 3.07, 30.85], [-2.13, 6.14, 30.81], [-4.42, 1.52, 29.71], [-4.37, 4.57, 29.63], [-5.84, 6.19, 29.45], [-2.3, 4.59, 29.29], [-0.2, 4.65, 29.18], [-0.27, 1.45, 29.05], [-2.54, 0.18, 28.11], [-2.34, 2.9, 27.98], [-4.01, 1.58, 27.54], [-0.3, 3.13, 27.7], [-5.43, 3.07, 27.68], [-5.23, 6.1, 27.53]], "relaxed_positions_A": [[-1.8, 5.68, 6.56], [-3.56, 2.24, 6.76], [-3.55, 4.52, 7.49], [-1.79, 1.3, 7.4], [-1.78, 3.64, 8.08], [-3.57, 0.11, 8.32], [-1.79, 1.51, 9.46], [-3.56, 4.26, 9.73], [-3.56, 0.28, 10.37], [-1.78, 3.38, 10.32], [-1.78, 5.68, 10.95], [-3.56, 2.15, 11.22], [-1.78, 3.57, 12.41], [-3.56, 0.02, 12.69], [-3.56, 2.3, 13.28], [-1.78, 5.43, 13.28], [-1.78, 1.45, 13.87], [-3.56, 4.17, 14.16], [-1.78, 5.59, 15.34], [-3.56, 2.05, 15.62], [-3.56, 4.33, 16.21], [-1.78, 1.2, 16.21], [-1.78, 3.47, 16.8], [-3.56, 6.2, 17.09], [-1.78, 1.36, 18.27], [-3.56, 4.08, 18.55], [-3.56, 0.09, 19.14], [-1.78, 3.22, 19.14], [-1.78, 5.5, 19.73], [-3.56, 1.96, 20.02], [-1.66, 3.44, 21.19], [-3.62, 6.07, 21.5], [-3.63, 2.04, 22.08], [-1.8, 5.28, 22.16], [-1.83, 1.18, 22.48], [-3.38, 3.86, 22.96], [-1.74, 5.42, 24.29], [-3.6, 1.69, 24.41], [-3.69, 4.12, 24.96], [-1.99, 0.96, 25.31], [-2.04, 3.18, 25.77], [-3.37, 5.67, 26.24], [-5.36, 5.68, 6.56], [-7.13, 2.24, 6.76], [-7.12, 4.52, 7.49], [-5.35, 1.3, 7.4], [-5.34, 3.64, 8.08], [-0.01, 0.11, 8.32], [-5.35, 1.51, 9.46], [-7.13, 4.26, 9.73], [-7.13, 0.28, 10.37], [-5.35, 3.38, 10.32], [-5.35, 5.68, 10.95], [-7.13, 2.15, 11.22], [-5.35, 3.57, 12.41], [0.0, 0.02, 12.69], [0.0, 2.3, 13.28], [-5.35, 5.43, 13.28], [-5.35, 1.45, 13.87], [0.0, 4.17, 14.16], [-5.35, 5.59, 15.34], [0.0, 2.05, 15.62], [0.0, 4.33, 16.21], [-5.35, 1.2, 16.21], [-5.35, 3.47, 16.8], [0.0, 6.2, 17.09], [-5.35, 1.36, 18.27], [0.0, 4.08, 18.55], [0.0, 0.09, 19.14], [-5.35, 3.22, 19.14], [-5.35, 5.5, 19.73], [0.0, 1.96, 20.02], [-5.34, 3.38, 21.21], [-7.13, 6.05, 21.49], [-0.12, 2.18, 22.06], [-5.39, 5.21, 22.06], [-5.47, 1.34, 22.71], [-7.08, 3.99, 23.12], [-4.94, 5.51, 24.02], [-0.29, 1.81, 24.48], [-0.24, 4.04, 25.19], [-5.56, 1.05, 24.83], [-5.45, 3.18, 25.44], [-6.64, 5.84, 25.85], [-0.16, 6.28, 38.05], [-7.06, 3.08, 37.91], [-1.46, 1.65, 38.2], [-5.01, 3.11, 37.92], [-2.98, 2.95, 37.53], [-2.75, 0.14, 37.42], [-5.08, 1.44, 36.6], [-5.12, 4.65, 36.48], [-6.61, 6.2, 36.19], [-3.04, 4.63, 36.25], [-0.92, 4.58, 36.01], [-0.91, 1.56, 35.91], [-3.2, 6.21, 34.8], [-3.19, 3.08, 34.76], [-4.65, 1.51, 34.53], [-1.07, 3.11, 34.46], [-6.07, 3.09, 34.24], [-6.09, 6.21, 34.2], [-1.2, 1.51, 33.09], [-1.21, 4.64, 33.05], [-2.67, 6.23, 32.79], [-6.21, 4.63, 32.78], [-4.1, 4.66, 32.51], [-4.12, 1.52, 32.48], [-6.35, 6.26, 31.38], [-6.38, 3.09, 31.35], [-0.7, 1.5, 31.01], [-4.24, 3.11, 31.1], [-2.14, 3.12, 30.81], [-2.12, 6.15, 30.75], [-4.41, 1.52, 29.66], [-4.4, 4.56, 29.59], [-5.85, 6.19, 29.38], [-2.33, 4.6, 29.25], [-0.21, 4.64, 29.11], [-0.25, 1.43, 29.0], [-2.55, 0.19, 28.09], [-2.34, 2.87, 27.93], [-4.01, 1.58, 27.47], [-0.31, 3.15, 27.64], [-5.43, 3.06, 27.62], [-5.25, 6.15, 27.47]], "largest_force_eV_per_A": 0.063}, "run_times": ["structure search with the learned potential PET-MAD and D3 (126 atoms): 444 s on 16 vCPUs (AMD EPYC).", "r²SCAN+rVV10 potentials and edges of a bulk crystal in our DFT code (6 atoms): 4 s on 16 vCPUs (AMD EPYC).", "HSE06 band edges of a bulk crystal in our DFT code (6 atoms): 7 s on 16 vCPUs (AMD EPYC).", "r²SCAN+rVV10 relaxation of a slab in our DFT code, 7 runs (42 to 126 atoms): 52 to 1,538 s each on 16 vCPUs (AMD EPYC, Intel Xeon).", "r²SCAN+rVV10 single point of a slab in our DFT code, 7 runs (42 to 126 atoms): 62 to 767 s each on 16 vCPUs (Intel Xeon)."]}